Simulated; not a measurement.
{"formula": "Sc2P3N7", "space_group": "P-42_1m", "property": "effective masses", "method": {"name": "r²SCAN without spin–orbit coupling or phonons, as the bare bands' conductivity masses, averaged over each edge's carriers at 300 K", "program": "The DFT code and BoltzTraP2 26.3.1", "known_error": "In our tests against HSE06 with spin–orbit coupling, r²SCAN's mean masses were 8% off for the electrons of 12 semiconductors and 13% off for the holes of nine, which were mostly too light."}, "notes": ["A carrier's mass is the harmonic mean over directions.", "The distance to the next band is the least at one k-point, among the states within 0.1 eV of the edge.", "The remaining notes are on the crystal's structure and ground state.", "The gap in r²SCAN is typically 20 to 30% too narrow, by our tests."], "structure": {"cell": {"a": 7.218, "c": 4.793}, "sites": [["Sc", "4e", 0.1567, 0.6567, 0.4794], ["P", "2a", 0, 0, 0], ["P", "4e", 0.3562, 0.8562, 0.0384], ["N", "2c", 0, 0.5, 0.8105], ["N", "4e", 0.359, 0.859, 0.7095], ["N", "8f", 0.0901, 0.1597, 0.801]], "relaxed_in": "r²SCAN", "starting_structure": "a guess, made by putting other elements into another crystal's structure, and relaxing or resizing it with learned potentials"}, "values": {"electron_mass_mₑ": 1.3, "electron_masses_by_direction_mₑ": {"in the ab plane": 1.1, "along c": 2.1}, "electron_density_of_states_mass_mₑ": 1.3, "effective_density_of_conduction_states_at_300_K_per_cm3": 3.7e+19, "conduction_bottom_at": "Γ", "distance_to_the_next_conduction_band_eV": 0.43, "hole_mass_mₑ": 1.8, "hole_masses_by_direction_mₑ": {"in the ab plane": 2.2, "along c": 1.3}, "hole_density_of_states_mass_mₑ": 3.9, "effective_density_of_valence_states_at_300_K_per_cm3": 1.9e+20, "valence_top_at": "A", "distance_to_the_next_valence_band_eV": 0.0}, "ground_state": {"method": "r²SCAN", "program": "dft", "energy_above_hull_meV_per_atom": 0, "magnetic_order": "none"}, "notes_on_the_results": {"notes": ["Two bands meet at the valence top."]}, "run_times": {"this_property": ["r²SCAN single point with band energies, 6 runs (24 atoms, 48 k-points): from 9 s (bands at 33 k-points) to 33 s (bands at 320 k-points) on 16 vCPUs (AMD EPYC), summing to 2.2 min.", "r²SCAN single point with band energies (24 atoms, 48 k-points, bands at 1 k-point): 12 s on 4 vCPUs (AMD EPYC).", "BoltzTraP2, band interpolation and Boltzmann transport (24 atoms, 5 bands, 473 irreducible k-points): 11 s on 4 vCPUs (Intel Xeon).", "Together these used 37 vCPU-minutes."]}}